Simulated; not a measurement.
{"formula": "CaAgIn6", "space_group": "P4/mmm", "property": "Bader charges", "method": {"name": "r²SCAN, with Bader's analysis of the density", "program": "our DFT code", "known_error": "In our tests on over 100 crystals, our DFT code's and VASP's mean charges of an element differed by 0.01 e in the median, and by about 0.3 e at most, in perchlorates, where our DFT code's match a calculation with all the electrons."}, "notes": ["Sites are numbered by element in the order of the structure's list, and are given only where an element's atoms differ by 0.05 e or more.", "A Bader charge is not an oxidation state: in a salt it's usually smaller, and in an alloy it also counts how the atoms share the space.", "Our own script averages the atoms' charges, and gives any maximum of the density on a bond between two like atoms of a non-metal or metalloid to those atoms.", "Electrons between the atoms, as in an electride, count as an atom's unless the density has a maximum there."], "values": {"mean_charges_e": {"Ca": 1.43, "Ag": -0.57, "In": -0.14}, "charges_of_unlike_sites_e": {"In1": -0.55, "In2": 0.06}, "mean_basin_volumes_Å3": {"Ca": 18.1, "Ag": 22.4, "In": 28.7}}, "structure": {"cell": {"a": 4.782, "c": 9.298}, "sites": [["Ca", "1a", 0, 0, 0], ["Ag", "1b", 0, 0, 0.5], ["In", "2h", 0.5, 0.5, 0.1473], ["In", "4i", 0, 0.5, 0.3298]], "relaxed_in": "r²SCAN", "starting_structure": "a guess, made by putting other elements into a known structure and scaling its cell"}, "ground_state": {"method": "r²SCAN", "program": "our DFT code", "energy_above_hull_meV_per_atom": 44, "magnetic_order": "none"}, "run_times": {"this_property": ["Our DFT code, r²SCAN single point with Bader charges (8 atoms, 392 k-points): 28 s on 4 vCPUs (Intel Xeon)."]}}